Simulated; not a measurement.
{"material": "Pm-3m TiRe(100) on P2₁3 RuGe(100)", "family": "metals on semiconductors and insulators", "design": {"substrate": "RuGe", "film": "TiRe", "fit": 1}, "method": "One abrupt interface between two stoichiometric slabs in vacuum, at 0 K, with the film strained to the substrate. Indices are on the axes of each space group's standard setting. Each crystal was relaxed beforehand in r²SCAN+rVV10 in VASP. The learned potential PET-MAD ranked its faces and endings, and with D3 chose the arrangement, and but for magnetic metals and some other magnets set the film's thinning and inner displacements and each slab's far face, which DFT holds as they are. r²SCAN+rVV10 in our DFT code (PAW, 480 eV, dipole correction) relaxed up to 6 Å on each side of the interface, and the same atoms of each slab alone, for up to three pairs of endings. The values are those of the pair with the highest work of separation less the cost of its two cuts, which is the potential's less what the bare slabs gain in DFT. Band edges are those of the unstrained bulk crystals in HSE06, plus any spin–orbit shift from r²SCAN in VASP, lined up by the atoms' potentials in each slab's middle, and followed to the interface along any field there.", "check_against_measurements": {"summary": "The barriers were compared with published measurements on 249 pairs, whatever face was measured and with a pair's two barriers related by its measured gap, and were 0.45 eV off for electrons and 0.53 for holes (root mean square), with the largest misses on wide gaps. Their differences between two substrates under one metal beat predicting none, though for electrons only narrowly without the gaps of over 5 eV, but those between two metals on one substrate didn't: they were 0.44 eV off against 0.38, though 70% of those measured at 0.2 eV or more had the right sign. The works were compared with those of 62 pairs, mostly from liquid drops on ceramics or glass and then raised by 28% (the median by which the solid metals' calculated surface energies exceed their liquids' measured surface tensions), and were 0.76 J/m² too high on average, most of all on nitrides, SiC and diamond, and their differences were worse than predicting none (1.04 against 0.54 J/m²). The dipole is unchecked. Where two metals' barriers were calculated to differ by 0.65 eV or more, the measured difference was typically a third of that, so a ranking of metals is the calculation's, and may not hold in real contacts. The 25 electron barriers that were calculated at 0.6 eV or less, with 1.5 eV or more for holes, were 0.5 eV too low on average. About a fifth of the library was added after this comparison: most of its magnets, ordered alloys and semimetals, every crystal of over 24 atoms, and those with Pr, Nd or a noble gas. Eleven electron barriers with those metals, seven of them Cr's, were then 0.77 eV off, or 0.43 without Cr on BN, which was 2.2 eV too low. Three more were stopped unfinished.", "properties": {"electron barrier": {"bar": "missed, with an error in a change of substrate of 0.63 eV, against a bar of 0.40 and 1.31 for predicting no change", "least_change_taken_as_resolved": "0.65 eV"}, "hole barrier": {"bar": "missed, with an error in a change of substrate of 0.80 eV, against a bar of 0.40 and 1.71 for predicting no change", "least_change_taken_as_resolved": "0.8 eV"}}, "failed": {"a barrier's change between two metals on one substrate": "an error of 0.44 eV, against a bar of 0.40 and 0.38 for predicting no change", "work of separation": "an error in a change of 1.04 J/m², against a bar of 0.45 and 0.54 for predicting no change"}}, "known_limit": "Against measurements of liquid metals on crystals with a gap, this method's works of separation did worse than predicting no change. They are those of ideal, clean faces, and can be many times the measured ones, above all on diamond, SiC and nitrides.", "warnings": ["Nothing tests whether the two crystals would react, or whether this interface could be grown. Other faces, endings or oxygen contents can give very different values."], "caution": "Some of these results are doubtful; see the notes after them.", "substrate": {"formula": "RuGe", "space_group": "P2_13", "lattice_lengths_A": [4.843, 4.843, 4.843], "face": "(100)", "cells_in_the_ending": 1, "outer_planes_before_relaxing": "RuGe, RuGe at 1.1 Å, RuGe at 2.5 Å", "hse06_gap_eV": 0.55, "r2scan_rvv10_gap_without_spin_orbit_coupling_eV": 0.19, "spin_orbit_coupling_included": true, "bare_ionisation_energy_eV": 4.89, "bare_electron_affinity_eV": 4.34}, "film": {"formula": "TiRe", "space_group": "Pm-3m", "lattice_lengths_A": [3.097, 3.097, 3.097], "face": "(100)", "cells_in_the_ending": 1, "outer_planes_before_relaxing": "Re, Ti at 1.5 Å", "note": "The lattice lengths are the unstrained crystal's, and the bare levels the strained film's.", "bare_work_function_eV": 4.75}, "fit": "5 cells of TiRe(100) on 2 of RuGe(100), with [02-1] along [011], in 46.9 Å² and 120 atoms; the film is strained by −1.1% and −1.1% in the plane and +1.5% along its normal", "values": {"electron_barrier_eV": 0.34, "hole_barrier_eV": 0.21, "work_of_separation_J_per_m2": 4.6, "shortest_distance_across_A": 2.42, "interface_dipole_eV": 0.07}, "standard_errors": {"electron_barrier_eV": 0.2, "hole_barrier_eV": 0.2, "interface_dipole_eV": 0.2}, "definitions": {"electron_barrier_eV": "The substrate's conduction edge less the Fermi level.", "hole_barrier_eV": "The Fermi level less the substrate's valence edge.", "work_of_separation_J_per_m2": "The energy to part the interface into two relaxed slabs, with the film still strained.", "shortest_distance_across_A": "The shortest distance between an atom of the substrate and one of the film.", "interface_dipole_eV": "How far joining raises the film's levels against the substrate's, from where a common vacuum level puts them.", "standard_errors": "Rough allowances for tied endings, a field in a slab, charge in r²SCAN's bands or a semimetal's gap on the k-mesh. They aren't statistical, and leave out the method's own error."}, "search": ["the learned potential PET-MAD, with D3's dispersion, relaxed 32 placings of 2 pairs of endings, and has a work of separation of 5.00 J/m² for this one", "RuGe ends, before relaxing and in one cell of its face, in RuGe, RuGe at 1.1 Å, RuGe at 2.5 Å", "TiRe ends, before relaxing and in one cell of its face, in Re, Ti at 1.5 Å"], "other_endings": ["in the same DFT with TiRe ending in Ti, Re at 1.5 Å, which ranks 1.31 J/m² behind: electron barrier 0.34 eV, hole barrier 0.21 eV, dipole −1.14 eV and work of separation 3.55 J/m² (its joined cell's furthest atom, of Ge, moved 0.46 Å; less sure, for charge in r²SCAN's own bands and states deep in a bare slab's gap)"], "bonding": "shortest distance across 2.42 Å (Re–Ge, the film's atom first); contacts within 1.17 times their covalent radii and 0.7 Å of both atoms' shortest: Re–Ge 23.5 per nm² at 2.42–3.12 Å, Re–Ru 23.5 per nm² at 2.43–3.14 Å, Ti–Ru 2.1 per nm² at 2.63 Å", "structure": {"cell_A": [[4.843, 4.843, 0.0], [-4.843, 4.843, 0.0], [0.0, 0.0, 50.4]], "symbols": "Ru Ge Ge Ru Ru Ge Ge Ru Ru Ge Ge Ru Ru Ge Ge Ru Ru Ge Ge Ru Ru Ge Ge Ru Ru Ge Ge Ru Ru Ge Ge Ru Ru Ge Ge Ru Ru Ge Ge Ru Ru Ge Ge Ru Ru Ge Ge Ru Ru Ge Ge Ru Ru Ge Ge Ru Ru Ge Ge Ru Ru Ge Ge Ru Ru Ge Ge Ru Ru Ge Ge Ru Ru Ge Ge Ru Ru Ge Ge Ru Ti Re Ti Re Ti Re Ti Re Ti Re Ti Re Ti Re Ti Re Ti Re Ti Re Ti Re Ti Re Ti Re Ti Re Ti Re Ti Re Ti Re Ti Re Ti Re Ti Re", "substrate_atoms": 80, "positions_from_the_learned_potential_A": [[-3.27, 5.58, 7.7], [0.85, 3.15, 7.6], [-0.85, 5.59, 8.32], [-1.67, 7.95, 8.58], [0.63, 4.19, 9.9], [1.65, 1.68, 9.99], [3.21, 4.06, 10.85], [-0.61, 6.65, 11.01], [-3.04, 5.48, 12.24], [0.79, 3.21, 12.42], [-0.79, 5.63, 13.26], [3.04, 3.04, 13.43], [0.62, 4.22, 14.67], [1.63, 1.63, 14.84], [3.21, 4.05, 15.68], [-0.62, 6.64, 15.85], [-3.04, 5.46, 17.09], [0.79, 3.21, 17.27], [-0.79, 5.63, 18.1], [3.04, 3.04, 18.27], [0.62, 4.22, 19.52], [1.63, 1.63, 19.69], [3.21, 4.05, 20.52], [-0.62, 6.64, 20.7], [-3.04, 5.46, 21.94], [0.79, 3.21, 22.11], [-0.79, 5.63, 22.95], [3.04, 3.04, 23.12], [0.62, 4.22, 24.36], [1.63, 1.63, 24.53], [3.2, 4.05, 25.37], [-0.62, 6.62, 25.57], [-3.06, 5.47, 26.77], [0.76, 3.21, 26.98], [-0.8, 5.5, 27.82], [-1.8, 7.87, 27.87], [0.79, 4.15, 29.42], [1.61, 1.68, 29.38], [3.38, 4.06, 30.04], [-0.89, 6.42, 30.29], [1.58, 5.58, 7.7], [0.85, 7.99, 7.6], [3.99, 5.59, 8.32], [-1.67, 3.1, 8.58], [0.63, 9.04, 9.9], [1.65, 6.52, 9.99], [-1.63, 4.06, 10.85], [-0.61, 1.8, 11.01], [1.81, 5.48, 12.24], [0.79, 8.06, 12.42], [-0.79, 0.79, 13.26], [-1.8, 3.04, 13.43], [0.62, 9.06, 14.67], [1.63, 6.47, 14.84], [-1.63, 4.05, 15.68], [-0.62, 1.8, 15.85], [1.8, 5.46, 17.09], [0.79, 8.06, 17.27], [-0.79, 0.79, 18.1], [-1.8, 3.04, 18.27], [0.62, 9.06, 19.52], [1.63, 6.47, 19.69], [-1.63, 4.05, 20.52], [-0.62, 1.8, 20.7], [1.8, 5.46, 21.94], [0.79, 8.06, 22.11], [-0.79, 0.79, 22.95], [-1.8, 3.04, 23.12], [0.62, 9.06, 24.36], [1.63, 6.47, 24.53], [-1.64, 4.06, 25.36], [-0.62, 1.8, 25.52], [1.77, 5.45, 26.81], [0.82, 8.06, 26.9], [4.09, 5.58, 27.74], [-1.73, 3.02, 27.94], [-4.12, 4.22, 29.24], [1.46, 6.53, 29.21], [-1.79, 3.72, 30.3], [-0.15, 1.96, 31.16], [-2.29, 3.44, 42.8], [-1.33, 1.51, 41.41], [-2.29, 3.45, 39.77], [-1.33, 1.51, 38.22], [-2.3, 3.46, 36.65], [-1.33, 1.5, 35.16], [-2.19, 3.39, 33.46], [2.44, 5.93, 31.47], [0.61, 2.47, 42.8], [-3.26, 5.38, 41.41], [0.61, 2.48, 39.77], [-3.26, 5.38, 38.22], [0.62, 2.46, 36.68], [-3.25, 5.33, 35.04], [0.59, 2.41, 33.65], [-3.07, 5.27, 31.86], [1.58, 5.38, 42.8], [2.55, 3.44, 41.41], [1.58, 5.38, 39.77], [2.55, 3.44, 38.22], [1.57, 5.38, 36.69], [2.56, 3.41, 35.08], [1.54, 5.39, 33.75], [2.24, 3.25, 32.01], [-0.36, 9.25, 42.8], [0.61, 7.32, 41.41], [-0.36, 9.26, 39.77], [0.61, 7.32, 38.22], [-0.35, 9.25, 36.65], [0.6, 7.41, 35.05], [4.4, 4.5, 33.41], [0.65, 7.56, 31.9], [-1.32, 6.35, 42.8], [-0.36, 4.41, 41.41], [-1.32, 6.35, 39.77], [-0.36, 4.41, 38.22], [-1.33, 6.36, 36.65], [-0.38, 4.41, 35.11], [-1.29, 6.36, 33.52], [-0.11, 4.55, 31.98]], "relaxed_positions_A": [[-3.27, 5.58, 7.7], [0.85, 3.15, 7.6], [-0.85, 5.59, 8.32], [-1.67, 7.95, 8.58], [0.63, 4.19, 9.9], [1.65, 1.68, 9.99], [3.21, 4.06, 10.85], [-0.61, 6.65, 11.01], [-3.04, 5.48, 12.24], [0.79, 3.21, 12.42], [-0.79, 5.63, 13.26], [3.04, 3.04, 13.43], [0.62, 4.22, 14.67], [1.63, 1.63, 14.84], [3.21, 4.05, 15.68], [-0.62, 6.64, 15.85], [-3.04, 5.46, 17.09], [0.79, 3.21, 17.27], [-0.79, 5.63, 18.1], [3.04, 3.04, 18.27], [0.62, 4.22, 19.52], [1.63, 1.63, 19.69], [3.21, 4.05, 20.52], [-0.62, 6.64, 20.7], [-3.04, 5.46, 21.94], [0.79, 3.21, 22.11], [-0.79, 5.63, 22.95], [3.04, 3.04, 23.12], [0.62, 4.22, 24.36], [1.63, 1.63, 24.53], [3.21, 4.04, 25.37], [-0.61, 6.63, 25.55], [-3.05, 5.49, 26.74], [0.77, 3.19, 27.01], [-0.81, 5.51, 27.82], [-1.78, 7.86, 27.89], [0.79, 4.12, 29.38], [1.64, 1.73, 29.52], [3.45, 4.05, 30.1], [-0.84, 6.39, 30.29], [1.58, 5.58, 7.7], [0.85, 7.99, 7.6], [3.99, 5.59, 8.32], [-1.67, 3.1, 8.58], [0.63, 9.04, 9.9], [1.65, 6.52, 9.99], [-1.63, 4.06, 10.85], [-0.61, 1.8, 11.01], [1.81, 5.48, 12.24], [0.79, 8.06, 12.42], [-0.79, 0.79, 13.26], [-1.8, 3.04, 13.43], [0.62, 9.06, 14.67], [1.63, 6.47, 14.84], [-1.63, 4.05, 15.68], [-0.62, 1.8, 15.85], [1.8, 5.46, 17.09], [0.79, 8.06, 17.27], [-0.79, 0.79, 18.1], [-1.8, 3.04, 18.27], [0.62, 9.06, 19.52], [1.63, 6.47, 19.69], [-1.63, 4.05, 20.52], [-0.62, 1.8, 20.7], [1.8, 5.46, 21.94], [0.79, 8.06, 22.11], [-0.79, 0.79, 22.95], [-1.8, 3.04, 23.12], [0.62, 9.06, 24.36], [1.63, 6.47, 24.53], [-1.63, 4.06, 25.36], [-0.62, 1.81, 25.51], [1.78, 5.44, 26.79], [0.78, 8.1, 26.92], [4.07, 5.61, 27.76], [-1.77, 3.04, 27.88], [-4.09, 4.29, 29.24], [1.47, 6.53, 29.17], [-1.77, 3.78, 30.29], [-0.24, 1.95, 31.24], [-2.29, 3.44, 42.88], [-1.32, 1.5, 41.48], [-2.29, 3.44, 39.84], [-1.32, 1.5, 38.29], [-2.3, 3.45, 36.7], [-1.33, 1.5, 35.2], [-2.17, 3.37, 33.48], [2.34, 5.93, 31.41], [0.62, 2.47, 42.88], [-3.26, 5.37, 41.48], [0.61, 2.47, 39.84], [-3.26, 5.37, 38.29], [0.62, 2.46, 36.73], [-3.24, 5.33, 35.09], [0.61, 2.4, 33.69], [-3.12, 5.27, 31.92], [1.58, 5.37, 42.88], [2.55, 3.44, 41.48], [1.58, 5.38, 39.84], [2.55, 3.44, 38.29], [1.57, 5.38, 36.75], [2.57, 3.42, 35.15], [1.55, 5.38, 33.78], [2.27, 3.25, 32.06], [-0.35, 9.25, 42.88], [0.61, 7.31, 41.48], [-0.35, 9.25, 39.84], [0.61, 7.31, 38.29], [-0.35, 9.24, 36.7], [0.61, 7.38, 35.1], [4.39, 4.51, 33.49], [0.65, 7.61, 31.98], [-1.32, 6.34, 42.88], [-0.36, 4.4, 41.48], [-1.32, 6.34, 39.84], [-0.36, 4.41, 38.29], [-1.33, 6.35, 36.71], [-0.37, 4.41, 35.15], [-1.29, 6.36, 33.58], [-0.11, 4.54, 32.03]], "largest_force_eV_per_A": 0.053}, "notes_on_the_results": {"warnings": ["Alone, the slab of RuGe has states deep in its gap, as a face that isn't fully reconstructed does. Its bare levels, the dipole and the work may therefore be far from a real surface's.", "The Fermi level has reached r²SCAN's own valence band, whose carriers hold it back, so the barriers are less sure. The edges are read just behind the relaxed atoms.", "The joined cell has rearranged, moving an atom of Re in TiRe by 1.4 Å, and another search could end elsewhere."]}, "run_times": ["structure search with the learned potential PET-MAD and D3 (120 atoms): 245 s on 16 vCPUs (AMD EPYC).", "r²SCAN+rVV10 potentials and edges of a bulk crystal in our DFT code (8 atoms): 8 s on 16 vCPUs (AMD EPYC).", "HSE06 band edges of a bulk crystal in our DFT code (8 atoms): 30 s on 16 vCPUs (Intel Xeon).", "r²SCAN+rVV10 relaxation of a slab in our DFT code, 5 runs (40 to 120 atoms): 27 to 587 s each on 16 vCPUs (AMD EPYC, Intel Xeon).", "r²SCAN+rVV10 single point of a slab in our DFT code, 2 runs (120 atoms): 267 to 279 s each on 60 vCPUs (AMD EPYC).", "r²SCAN+rVV10 single point of a slab in our DFT code, 3 runs (40 to 80 atoms): 158 to 239 s each on 16 vCPUs (Intel Xeon)."]}